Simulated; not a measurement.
{"material": "Pnna SnWO₄(010) on P6₃/mmc WSe₂(0001)", "family": "junctions of semiconductors and insulators", "design": {"substrate": "WSe2", "film": "SnWO4", "fit": 1}, "method": "One abrupt interface between two stoichiometric slabs in vacuum, at 0 K, with the film strained to the substrate. Indices are on the axes of each space group's standard setting. Each crystal was relaxed beforehand in r²SCAN+rVV10 in VASP. The learned potential PET-MAD ranked its faces and endings, and with D3 chose the arrangement, and but for magnetic metals and some other magnets set the film's thinning and inner displacements and each slab's far face, which DFT holds as they are. r²SCAN+rVV10 in our DFT code (PAW, 480 eV, dipole correction) relaxed up to 6 Å on each side of the interface, and the same atoms of each slab alone, for up to three pairs of endings. The values are those of the pair with the highest work of separation less the cost of its two cuts, which is the potential's less what the bare slabs gain in DFT. Band edges are those of the unstrained bulk crystals in HSE06, plus any spin–orbit shift from r²SCAN in VASP, lined up by the atoms' potentials in each slab's middle, and followed to the interface along any field there.", "check_against_measurements": {"summary": "The valence offsets were compared with published measurements on 103 pairs, whatever face was measured, and the conduction offsets on 40, many of them derived from measured gaps. They were 0.91 and 0.93 eV off (root mean square). Half of the valence offsets were within 0.38 eV, but 19 missed by over 1 eV, and the worst by 3.9 eV. Sorted afterwards, those with a face that is said to be made neutral by a partly filled plane, or with a warning of a field, did no better than predicting no change, and those with a gap of over 6 eV were about 1.2 eV off. The work and the dipole are unchecked. About a fifth of the library was added after this comparison: most of its magnets, ordered alloys and semimetals, every crystal of over 24 atoms, and those with Pr, Nd or a noble gas.", "properties": {"valence offset": {"bar": "missed, with a mean error in a change of 0.92 eV, against a bar of 0.35 and 1.76 for predicting no change", "least_change_taken_as_resolved": "0.95 eV"}, "conduction offset": {"bar": "missed, with a mean error in a change of 0.70 eV, against a bar of 0.35 and 1.42 for predicting no change", "least_change_taken_as_resolved": "0.95 eV"}}}, "warnings": ["Nothing tests how far the two crystals would react in time, or whether this interface could be grown. Other faces, endings or oxygen contents can give very different values."], "caution": "Some of these results are doubtful; see the notes after them.", "substrate": {"formula": "WSe2", "space_group": "P6_3/mmc", "lattice_lengths_A": [3.299, 3.299, 13.083], "face": "(0001)", "cells_in_the_ending": 1, "outer_planes_before_relaxing": "Se, W at 1.7 Å", "on_the_relaxed_bare_face": "each element's outermost atom lies at a depth of 0.0 Å for Se and 1.7 Å for W", "hse06_gap_eV": 1.42, "r2scan_rvv10_gap_without_spin_orbit_coupling_eV": 1.12, "spin_orbit_coupling_included": true, "bare_ionisation_energy_eV": 5.12, "bare_electron_affinity_eV": 3.7}, "film": {"formula": "SnWO4", "space_group": "Pnna", "lattice_lengths_A": [5.564, 11.667, 4.98], "face": "(010)", "cells_in_the_ending": 1, "outer_planes_before_relaxing": "Sn, O₂ at 1.2 Å, O₂ at 2.4 Å, W₂ at 2.9 Å (the cut goes through a plane of Sn₂, and leaves it partly filled, with Sn)", "on_the_relaxed_bare_face": "each element's outermost atom lies at a depth of 0.0 Å for Sn, 0.8 Å for O and 2.5 Å for W", "note": "The lattice lengths are the unstrained crystal's, and the bare levels the strained film's.", "hse06_gap_eV": 1.78, "r2scan_rvv10_gap_without_spin_orbit_coupling_eV": 1.25, "spin_orbit_coupling_included": true, "bare_ionisation_energy_eV": 5.57, "bare_electron_affinity_eV": 3.79}, "fit": "2 cells of SnWO₄(010) on 6 of WSe₂(0001), with [100] along [1-100], in 56.6 Å² and 168 atoms; the film is strained by +2.7% and −0.6% in the plane and −0.3% along its normal", "values": {"valence_offset_eV": -0.36, "conduction_offset_eV": -0.0, "work_of_separation_J_per_m2": 0.2, "shortest_distance_across_A": 3.54, "interface_dipole_eV": 0.08, "alignment": "between types I and II, as the two conduction edges are nearly level"}, "standard_errors": {}, "definitions": {"valence_offset_eV": "The film's valence edge less the substrate's.", "conduction_offset_eV": "The film's conduction edge less the substrate's.", "work_of_separation_J_per_m2": "The energy to part the interface into two relaxed slabs, with the film still strained.", "shortest_distance_across_A": "The shortest distance between an atom of the substrate and one of the film.", "interface_dipole_eV": "How far joining raises the film's levels against the substrate's, from where a common vacuum level puts them."}, "search": ["the learned potential PET-MAD, with D3's dispersion, relaxed 32 placings, and has a work of separation of 0.24 J/m² for this one", "WSe₂ ends, before relaxing and in one cell of its face, in Se, W at 1.7 Å", "SnWO₄ ends, before relaxing and in one cell of its face, in Sn, O₂ at 1.2 Å, O₂ at 2.4 Å, W₂ at 2.9 Å (the cut goes through a plane of Sn₂, and leaves it partly filled, with Sn)"], "other_endings": [], "bonding": "shortest distance across 3.54 Å (Sn–Se, the film's atom first); contacts within 1.17 times their covalent radii and 0.7 Å of both atoms' shortest: none", "structure": {"cell_A": [[0.0, 5.715, 0.0], [-9.898, 0.0, 0.0], [0.0, 0.0, 64.0]], "symbols": "Se W Se Se W Se Se W Se Se W Se Se W Se Se W Se Se W Se Se W Se Se W Se Se W Se Se W Se Se W Se Se W Se Se W Se Se W Se Se W Se Se W Se Se W Se Se W Se Se W Se Se W Se Se W Se Se W Se Se W Se Sn O O O O W W O O O O Sn Sn O O O O W W O O O O Sn Sn O O O O W W O O O O Sn Sn O O O O W W O O O O Sn Sn O O O O W W O O O O Sn Sn O O O O W W O O O O Sn Sn O O O O W W O O O O Sn Sn O O O O W W O O O O Sn", "substrate_atoms": 72, "positions_from_the_learned_potential_A": [[-4.94, 0.95, 7.64], [-6.59, 1.9, 9.3], [-4.95, 0.95, 10.96], [-6.6, 1.9, 14.28], [-4.95, 0.95, 15.94], [-6.6, 1.9, 17.61], [-4.95, 0.95, 20.82], [-6.6, 1.9, 22.49], [-4.95, 0.95, 24.15], [-6.6, 5.7, 27.36], [-4.95, 4.75, 29.02], [-6.6, 5.71, 30.69], [-6.59, 3.8, 7.64], [-8.24, 4.76, 9.3], [-6.59, 3.8, 10.96], [-8.25, 4.76, 14.28], [-6.6, 3.81, 15.94], [-8.25, 4.76, 17.61], [-6.6, 3.81, 20.82], [-8.25, 4.76, 22.49], [-6.6, 3.81, 24.15], [-8.25, 2.85, 27.36], [-6.6, 1.89, 29.02], [-8.25, 2.85, 30.68], [-1.64, 0.95, 7.64], [-3.3, 1.9, 9.3], [-1.65, 0.95, 10.96], [-3.3, 1.9, 14.28], [-1.65, 0.95, 15.94], [-3.3, 1.9, 17.61], [-1.65, 0.95, 20.82], [-3.3, 1.9, 22.49], [-1.65, 0.95, 24.15], [-3.3, 5.7, 27.36], [-1.65, 4.74, 29.02], [-3.3, 5.7, 30.68], [-3.29, 3.8, 7.64], [-4.95, 4.76, 9.3], [-3.3, 3.8, 10.96], [-4.95, 4.76, 14.28], [-3.3, 3.81, 15.94], [-4.95, 4.76, 17.61], [-3.3, 3.81, 20.82], [-4.95, 4.76, 22.49], [-3.3, 3.81, 24.15], [-4.95, 2.85, 27.36], [-3.3, 1.89, 29.02], [-4.95, 2.85, 30.68], [-8.24, 0.95, 7.64], [-9.89, 1.9, 9.3], [-8.24, 0.95, 10.96], [-0.0, 1.9, 14.28], [-8.25, 0.95, 15.94], [-0.0, 1.9, 17.61], [-8.25, 0.95, 20.82], [-0.0, 1.9, 22.49], [-8.25, 0.95, 24.15], [-0.0, 5.7, 27.36], [-8.25, 4.75, 29.02], [-0.0, 5.7, 30.68], [-9.89, 3.8, 7.64], [-1.65, 4.76, 9.3], [-9.89, 3.8, 10.96], [-1.65, 4.76, 14.28], [-0.0, 3.81, 15.94], [-1.65, 4.76, 17.61], [-0.0, 3.81, 20.82], [-1.65, 4.76, 22.49], [-0.0, 3.81, 24.15], [-1.65, 2.84, 27.36], [-0.0, 1.89, 29.02], [-1.65, 2.84, 30.69], [-1.43, 4.58, 56.36], [-8.02, 3.68, 55.46], [-2.07, 0.67, 55.51], [-0.07, 2.13, 54.41], [-0.38, 4.84, 54.45], [-1.39, 1.1, 53.86], [-8.82, 3.89, 53.82], [-7.49, 2.36, 53.28], [-2.87, 5.24, 53.24], [-9.58, 3.43, 52.13], [-0.65, 0.57, 52.21], [-1.25, 4.33, 50.97], [-9.01, 1.47, 50.96], [-0.68, 2.35, 49.75], [-9.58, 5.21, 49.75], [-2.69, 3.61, 48.61], [-7.58, 0.76, 48.6], [-8.84, 4.82, 48.05], [-1.42, 1.97, 48.06], [-0.16, 3.62, 47.5], [-0.2, 0.76, 47.5], [-2.16, 2.35, 46.36], [-8.1, 5.2, 46.36], [-1.58, 4.33, 45.14], [-8.67, 1.47, 45.15], [-8.1, 3.45, 43.93], [-2.15, 0.59, 43.93], [-0.21, 2.19, 42.8], [-0.15, 5.04, 42.79], [-1.42, 0.97, 42.24], [-8.84, 3.83, 42.24], [-7.58, 2.18, 41.68], [-2.68, 5.03, 41.68], [-9.58, 3.45, 40.54], [-0.68, 0.6, 40.54], [-1.25, 4.33, 39.33], [-9.01, 1.47, 39.32], [-0.67, 2.39, 38.16], [-9.6, 5.23, 38.08], [-2.75, 3.47, 37.0], [-7.39, 0.58, 37.05], [-8.86, 4.72, 36.42], [-1.44, 1.92, 36.48], [-0.27, 3.66, 35.87], [-9.87, 0.96, 35.87], [-2.22, 2.13, 34.83], [-8.18, 5.16, 34.78], [-8.85, 1.26, 33.96], [-6.38, 4.58, 56.36], [-3.07, 3.68, 55.46], [-7.02, 0.67, 55.51], [-5.02, 2.13, 54.41], [-5.33, 4.84, 54.45], [-6.34, 1.1, 53.86], [-3.87, 3.89, 53.82], [-2.54, 2.36, 53.28], [-7.82, 5.24, 53.24], [-4.63, 3.43, 52.13], [-5.6, 0.57, 52.21], [-6.2, 4.33, 50.97], [-4.06, 1.47, 50.96], [-5.63, 2.35, 49.75], [-4.63, 5.21, 49.75], [-7.64, 3.61, 48.61], [-2.63, 0.76, 48.6], [-3.89, 4.82, 48.05], [-6.37, 1.97, 48.06], [-5.11, 3.62, 47.5], [-5.15, 0.76, 47.5], [-7.11, 2.35, 46.36], [-3.15, 5.2, 46.36], [-6.53, 4.33, 45.14], [-3.72, 1.47, 45.15], [-3.16, 3.45, 43.93], [-7.1, 0.59, 43.93], [-5.16, 2.19, 42.8], [-5.1, 5.04, 42.79], [-6.37, 0.97, 42.24], [-3.89, 3.83, 42.24], [-2.63, 2.18, 41.68], [-7.63, 5.03, 41.68], [-4.64, 3.45, 40.54], [-5.62, 0.6, 40.54], [-6.2, 4.33, 39.33], [-4.06, 1.47, 39.32], [-5.62, 2.39, 38.16], [-4.66, 5.23, 38.08], [-7.7, 3.47, 37.01], [-2.44, 0.58, 37.05], [-3.91, 4.72, 36.42], [-6.39, 1.92, 36.48], [-5.22, 3.66, 35.88], [-4.92, 0.96, 35.88], [-7.17, 2.13, 34.83], [-3.24, 5.16, 34.78], [-3.9, 1.27, 33.96]], "relaxed_positions_A": [[-4.94, 0.95, 7.64], [-6.59, 1.9, 9.3], [-4.95, 0.95, 10.96], [-6.6, 1.9, 14.28], [-4.95, 0.95, 15.94], [-6.6, 1.9, 17.61], [-4.95, 0.95, 20.82], [-6.6, 1.9, 22.49], [-4.95, 0.95, 24.15], [-6.6, 5.71, 27.43], [-4.95, 4.75, 29.09], [-6.6, 5.7, 30.77], [-6.59, 3.8, 7.64], [-8.24, 4.76, 9.3], [-6.59, 3.8, 10.96], [-8.25, 4.76, 14.28], [-6.6, 3.81, 15.94], [-8.25, 4.76, 17.61], [-6.6, 3.81, 20.82], [-8.25, 4.76, 22.49], [-6.6, 3.81, 24.15], [-8.25, 2.84, 27.43], [-6.6, 1.89, 29.1], [-8.24, 2.85, 30.76], [-1.64, 0.95, 7.64], [-3.3, 1.9, 9.3], [-1.65, 0.95, 10.96], [-3.3, 1.9, 14.28], [-1.65, 0.95, 15.94], [-3.3, 1.9, 17.61], [-1.65, 0.95, 20.82], [-3.3, 1.9, 22.49], [-1.65, 0.95, 24.15], [-3.3, 5.7, 27.43], [-1.65, 4.74, 29.09], [-3.29, 5.69, 30.76], [-3.29, 3.8, 7.64], [-4.95, 4.76, 9.3], [-3.3, 3.8, 10.96], [-4.95, 4.76, 14.28], [-3.3, 3.81, 15.94], [-4.95, 4.76, 17.61], [-3.3, 3.81, 20.82], [-4.95, 4.76, 22.49], [-3.3, 3.81, 24.15], [-4.94, 2.84, 27.43], [-3.3, 1.89, 29.11], [-4.95, 2.86, 30.76], [-8.24, 0.95, 7.64], [-9.89, 1.9, 9.3], [-8.24, 0.95, 10.96], [0.0, 1.9, 14.28], [-8.25, 0.95, 15.94], [0.0, 1.9, 17.61], [-8.25, 0.95, 20.82], [0.0, 1.9, 22.49], [-8.25, 0.95, 24.15], [-0.0, 5.7, 27.43], [-8.24, 4.75, 29.09], [-0.0, 5.69, 30.76], [-9.89, 3.8, 7.64], [-1.65, 4.76, 9.3], [-9.89, 3.8, 10.96], [-1.65, 4.76, 14.28], [0.0, 3.81, 15.94], [-1.65, 4.76, 17.61], [0.0, 3.81, 20.82], [-1.65, 4.76, 22.49], [0.0, 3.81, 24.15], [-1.65, 2.83, 27.44], [0.0, 1.89, 29.11], [-1.65, 2.84, 30.78], [-1.43, 4.59, 56.37], [-8.02, 3.69, 55.47], [-2.08, 0.67, 55.52], [-0.07, 2.14, 54.42], [-0.39, 4.84, 54.46], [-1.4, 1.1, 53.88], [-8.82, 3.89, 53.83], [-7.5, 2.36, 53.29], [-2.88, 5.24, 53.25], [-9.59, 3.43, 52.15], [-0.66, 0.57, 52.22], [-1.26, 4.34, 50.98], [-9.01, 1.48, 50.97], [-0.69, 2.35, 49.76], [-9.58, 5.21, 49.76], [-2.69, 3.62, 48.62], [-7.58, 0.76, 48.62], [-8.85, 4.83, 48.07], [-1.43, 1.97, 48.07], [-0.17, 3.63, 47.51], [-0.21, 0.77, 47.51], [-2.16, 2.35, 46.37], [-8.11, 5.2, 46.37], [-1.59, 4.33, 45.16], [-8.68, 1.47, 45.16], [-8.11, 3.45, 43.94], [-2.16, 0.59, 43.94], [-0.22, 2.19, 42.81], [-0.15, 5.05, 42.8], [-1.43, 0.98, 42.25], [-8.85, 3.83, 42.25], [-7.59, 2.18, 41.69], [-2.68, 5.04, 41.69], [-9.59, 3.45, 40.56], [-0.68, 0.6, 40.55], [-1.26, 4.34, 39.34], [-9.01, 1.48, 39.34], [-0.68, 2.39, 38.17], [-9.61, 5.23, 38.08], [-2.75, 3.47, 37.0], [-7.39, 0.57, 37.05], [-8.86, 4.72, 36.42], [-1.45, 1.93, 36.49], [-0.26, 3.66, 35.87], [-9.87, 0.97, 35.9], [-2.2, 2.13, 34.82], [-8.21, 5.17, 34.77], [-8.86, 1.29, 33.99], [-6.38, 4.59, 56.37], [-3.08, 3.69, 55.47], [-7.03, 0.67, 55.52], [-5.02, 2.14, 54.42], [-5.34, 4.84, 54.46], [-6.35, 1.1, 53.88], [-3.87, 3.89, 53.83], [-2.55, 2.36, 53.29], [-7.83, 5.24, 53.25], [-4.64, 3.43, 52.15], [-5.6, 0.57, 52.22], [-6.21, 4.34, 50.98], [-4.07, 1.48, 50.97], [-5.64, 2.35, 49.76], [-4.63, 5.21, 49.76], [-7.64, 3.62, 48.62], [-2.64, 0.76, 48.62], [-3.9, 4.83, 48.07], [-6.38, 1.97, 48.07], [-5.12, 3.63, 47.51], [-5.16, 0.77, 47.51], [-7.11, 2.35, 46.37], [-3.16, 5.2, 46.37], [-6.54, 4.33, 45.16], [-3.73, 1.47, 45.16], [-3.16, 3.45, 43.94], [-7.11, 0.59, 43.94], [-5.17, 2.19, 42.81], [-5.1, 5.05, 42.8], [-6.37, 0.98, 42.25], [-3.9, 3.83, 42.25], [-2.64, 2.18, 41.69], [-7.63, 5.04, 41.69], [-4.64, 3.45, 40.56], [-5.63, 0.6, 40.55], [-6.21, 4.34, 39.34], [-4.07, 1.48, 39.34], [-5.63, 2.39, 38.17], [-4.66, 5.23, 38.08], [-7.69, 3.47, 37.0], [-2.44, 0.57, 37.05], [-3.92, 4.72, 36.42], [-6.4, 1.93, 36.49], [-5.21, 3.66, 35.86], [-4.92, 0.96, 35.89], [-7.15, 2.13, 34.82], [-3.25, 5.17, 34.78], [-3.9, 1.28, 33.98]], "largest_force_eV_per_A": 0.059}, "notes_on_the_results": {"warnings": ["SnWO₄'s bare levels, and so the dipole, are those of its partly filled plane, and may be far from a real surface's. So may the line-up, where the crystals hardly bond.", "The joined cell has rearranged, moving an atom of Se in WSe₂ by 1.9 Å, and another search could end elsewhere.", "Alone, the slab of WSe₂ has rearranged, moving an atom of Se by 1.9 Å, much as in the joined cell. Its bare levels are that slab's, and the work is measured against it."]}, "run_times": ["structure search with the learned potential PET-MAD and D3 (168 atoms): 333 s on 16 vCPUs (Intel Xeon).", "r²SCAN+rVV10 potentials and edges of a bulk crystal in our DFT code, 2 runs (6 to 24 atoms): 6 to 9 s each on 16 vCPUs (AMD EPYC).", "HSE06 band edges of a bulk crystal in our DFT code (6 atoms): 15 s on 16 vCPUs (AMD EPYC).", "HSE06 band edges of a bulk crystal in our DFT code (24 atoms): 11 s on 60 vCPUs (AMD EPYC).", "r²SCAN+rVV10 relaxation of a slab in our DFT code, 3 runs (72 to 168 atoms): 81 to 713 s each on 16 vCPUs (AMD EPYC).", "r²SCAN+rVV10 single point of a slab in our DFT code, 3 runs (72 to 168 atoms): 36 to 209 s each on 16 vCPUs (AMD EPYC)."]}